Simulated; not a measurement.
{"formula": "RaAs3", "space_group": "C2/m", "property": "orbital make-up of the electronic states", "method": {"name": "r²SCAN+rVV10, with Löwdin's projections of the states", "program": "our DFT code", "known_error": "In our tests on 61 crystals, our DFT code and VASP agreed within 0.05 eV on a centre and 1 point on a share nine times in ten, but another choice of orbitals often changes a share by 10 to 60% of itself, and typically moves a centre by 0.1 eV, or by 0.3 for an early metal's d and 0.7 for a metal's p."}, "notes": ["Our DFT code projects the states on free atoms' orbitals, made orthogonal by Löwdin's method, and our own script averages over energy, so counts and shares are approximate.", "A shell's centre is the mean energy of the middle 80% of its filled states, over all its element's atoms, and its marks are the means around their 10% and 90% points. Its count includes its share of the bonds, so a formally empty shell has one too.", "Energies are from the Fermi level, and states are counted down to −17 eV. A shell may have gaps between its marks, so its centre is a mean and needn't be a level. Weight in a distant band can pull a mark far out, and the centre too.", "Densities of states are of both spins, and are converged to about 5%, except beside narrow peaks and in dips. Those at the Fermi level are averaged over about 0.1 eV, so beside a steep edge they take in its tail.", "The rest of the states lies in shells that aren't named, such as most elements' outer s, or in no orbital, as between the atoms. Most metals' empty p shells aren't projected on, so their neighbours' counts and shares take in part of that weight.", "The empty d shell of Ra is projected on for the shares, and not for the counts.", "The d shell of Ra is wide enough to take in part of the neighbours' states, so its weight at the Fermi level can be too high.", "The values leave out spin–orbit coupling.", "The remaining notes are on the crystal's structure and ground state.", "Nearly all the compounds of Ra from which the hull is built are copies of like elements' compounds, so a missing competing phase is likelier than usual."], "caution": "The crystal's structure or ground state is in some doubt; see the notes after the results.", "structure": {"cell": {"a": 10.45, "b": 7.865, "c": 6.171, "beta": 113.65}, "sites": [["Ra", "4i", 0.1631, 0, 0.3414], ["As", "4i", 0.4907, 0, 0.1959], ["As", "8j", 0.1393, 0.2373, 0.8233]], "relaxed_in": "r²SCAN+rVV10", "starting_structure": "a guess, made by putting other elements into another crystal's structure, with its cell estimated from like compounds, by learned potentials and a fit to DFT's volumes"}, "values": {"filled_shells": {"As 4s": {"electrons_per_atom": 1.7, "centre_eV": -11.3, "lower_mark_eV": -14.3, "upper_mark_eV": -6.4}, "As 4p": {"electrons_per_atom": 3.7, "centre_eV": -3.48, "lower_mark_eV": -8.6, "upper_mark_eV": -1.3}}, "states_at_the_fermi_level_per_eV_per_atom": 0.038, "mean_states_per_eV_per_atom_in_ranges_from_the_fermi_level": {"−1.5 to 0 eV": 0.31, "−0.3 to 0 eV": 0.046, "0 to 0.3 eV": 0.069, "0 to 1.5 eV": 0.47}, "shares_at_the_fermi_level_percent": {"As 4p": 69, "Ra 6d": 16, "As 4s": 10, "the rest": 5}, "states_at_the_fermi_level_per_eV_per_atom_of_its_element": {"Ra 6d": 0.025, "As 4s": 0.005, "As 4p": 0.035}}, "ground_state": {"method": "r²SCAN+rVV10", "program": "our DFT code", "energy_above_hull_meV_per_atom": 8, "magnetic_order": "none"}, "notes_on_the_results": {"notes": ["Within 1.5 eV of the Fermi level the density of states, per eV and atom and averaged over about 0.1 eV, is highest (0.96) at −1.30 eV. It stays above half of that from −1.43 to −1.07 eV. Within 1.5 eV of the Fermi level it is lowest (0.029) at −0.05 eV.", "The remaining notes are on the crystal's structure and ground state.", "The crystal lies 8 meV per atom above another structure of this formula, one built by analogy with a form of SrP₃, in space group C2/m too but with its atoms arranged differently.", "The ground state's bands, in r²SCAN+rVV10, touch or overlap only slightly, and that functional can close a real gap."]}, "run_times": {"this_property": ["Our DFT code, r²SCAN+rVV10 single point with density of states, 2 runs (8 atoms, 252 k-points, 1,452-point k-mesh for the density of states): 38 to 42 s each on 16 vCPUs (AMD EPYC).", "Of these, the runs added for the analysis of the shells (methods run: r²SCAN+rVV10) used 11 vCPU-minutes.", "Of these, the runs added for the analysis of the Fermi level (methods run: r²SCAN+rVV10) used 10 vCPU-minutes.", "A calculation may also rest on runs that weren't added for it."]}}